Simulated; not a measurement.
{"formula": "Ir2O2F3", "space_group": "C2/c", "property": "phonon spectrum", "method": {"name": "harmonic phonons by finite displacements in r²SCAN", "program": "The DFT code for the forces and phonopy 4.13 for the interpolation, with our own scripts for the force constants and sums", "known_error": "In our tests on crystals that r²SCAN makes magnetic metals, the highest optical frequency at Γ, without any longitudinal shift, was typically 4% from the measured one and at worst 19% (12 crystals), but it gave a stable ferromagnet (hcp Co) a large imaginary mode in two programs."}, "notes": ["The force constants are from frozen waves at 6 distinct wavevectors, on a superlattice that is at least 9 Å across.", "The electrons are smeared by 0.15 eV, which weakens any anomaly that comes from the Fermi surface.", "On a superlattice under 10 Å across the displacements may be off by 5% or more, since it has few of the long waves on which they rest.", "The sums over the modes are given whether or not the crystal survives to each temperature, and leave out anharmonicity, thermal expansion, the electrons' part and the spins' part.", "The k-points can move a metal's low modes far: in our tests a denser mesh raised one by half in one metal, and made a large imaginary one real in another.", "The spectrum is that of this magnetic state, and weak moments that the real metal lacks could hide an instability.", "An instability that the Fermi surface causes between the calculated wavevectors could be missed, as could a weak one to a uniform strain.", "The Debye temperature is that of a Debye spectrum with the same mean frequency, and can lie far from the usual one, which rests on the sound waves.", "The dispersion's lines are in the reciprocal axes of the conventional cell, and run from Γ up to the wave that doubles the primitive cell. A point with * is interpolated, which is least sure for the lowest branches, and can make a real mode imaginary. On a superlattice under 10 Å across, a low mode with * can be off by half or more, as one was in our test of HfVGe.", "Wavevectors q are in the reciprocal axes of the conventional cell.", "The values leave out spin–orbit coupling.", "The remaining notes are on the crystal's structure and ground state.", "Without a U, r²SCAN can turn an insulating oxide or halide with moments into a metal.", "r²SCAN can give a metal moments that are too large, or that the real one lacks, and can choose the wrong order."], "caution": "Some of these results are doubtful; see the notes after them.", "values": {"has_imaginary_modes": false, "highest_frequency_cm-1": 785, "optical_frequencies_at_gamma_cm-1": [130, 139, 155, 162, 169, 178, 189, 196, 198, 209, 217, 222, 229, 243, 263, 286, 298, 301, 322, 359, 381, 385, 387, 388, 421, 501, 501, 513, 517, 520, 526, 629, 634, 674, 674, 725, 738, 745, 785], "frequencies_at_zone_boundary_cm-1": {"q = (1, 0, 0)": [40, 44, 88, 104, 117, 131, 157, 182, 190, 191, 198, 200, 204, 210, 229, 239, 250, 255, 295, 299, 307, 320, 368, 373, 384, 385, 398, 402, 495, 498, 514, 515, 522, 524, 626, 635, 674, 674, 729, 732, 746, 783], "q = (0, 0, 1/2)": [74, 74, 106, 106, 133, 133, 162, 162, 173, 173, 191, 191, 205, 205, 232, 232, 237, 237, 293, 293, 309, 309, 365, 365, 388, 388, 406, 406, 497, 497, 519, 519, 526, 526, 617, 617, 676, 676, 719, 719, 769, 769], "q = (1/2, 1/2, 1/2)": [85, 98, 114, 129, 131, 134, 145, 159, 164, 176, 180, 185, 198, 203, 207, 217, 225, 234, 311, 318, 322, 341, 359, 363, 393, 398, 409, 416, 498, 501, 515, 517, 520, 522, 620, 623, 677, 680, 725, 729, 768, 769], "q = (1/2, 1/2, 0)": [92, 103, 118, 127, 133, 139, 144, 149, 162, 168, 175, 202, 209, 221, 222, 243, 248, 249, 297, 300, 305, 313, 359, 365, 385, 388, 398, 414, 496, 498, 514, 519, 524, 525, 622, 622, 671, 672, 722, 723, 766, 767], "q = (1, 0, 1/2)": [106, 106, 115, 115, 130, 130, 149, 149, 159, 159, 187, 187, 211, 211, 231, 231, 248, 248, 296, 296, 304, 304, 368, 368, 384, 384, 406, 406, 495, 495, 519, 519, 522, 522, 617, 617, 676, 676, 720, 720, 766, 766]}, "dispersion_cm-1": {"(ζ, 0, 0)": {"ζ = 0": [0, 0, 0, 130, 139, 155, 162, 169, 178, 189, 196, 198, 209, 217, 222, 229, 243, 263, 286, 298, 301, 322, 359, 381, 385, 387, 388, 421, 501, 501, 513, 517, 520, 526, 629, 634, 674, 674, 725, 738, 745, 785], "ζ = 1/2*": [23, 30, 67, 109, 127, 148, 157, 177, 179, 191, 194, 203, 215, 215, 225, 232, 245, 261, 289, 295, 305, 322, 363, 377, 386, 387, 389, 414, 498, 500, 513, 516, 521, 525, 628, 634, 674, 674, 727, 735, 746, 784], "ζ = 1": [40, 44, 88, 104, 117, 131, 157, 182, 190, 191, 198, 200, 204, 210, 229, 239, 250, 255, 295, 299, 307, 320, 368, 373, 384, 385, 398, 402, 495, 498, 514, 515, 522, 524, 626, 635, 674, 674, 729, 732, 746, 783]}, "(0, ζ, 0)": {"ζ = 0": [0, 0, 0, 130, 139, 155, 162, 169, 178, 189, 196, 198, 209, 217, 222, 229, 243, 263, 286, 298, 301, 322, 359, 381, 385, 387, 388, 421, 501, 501, 513, 517, 520, 526, 629, 634, 674, 674, 725, 738, 745, 785], "ζ = 1/2*": [85, 118, 119, 123, 130, 136, 144, 149, 166, 169, 173, 202, 208, 220, 225, 243, 247, 249, 296, 302, 304, 312, 359, 366, 384, 389, 398, 414, 494, 500, 516, 517, 522, 526, 621, 622, 671, 672, 722, 723, 765, 767], "ζ = 1": [40, 44, 88, 104, 117, 131, 157, 182, 190, 191, 198, 200, 204, 210, 229, 239, 250, 255, 295, 299, 307, 320, 368, 373, 384, 385, 398, 402, 495, 498, 514, 515, 522, 524, 626, 635, 674, 674, 729, 732, 746, 783]}, "(0, 0, ζ)": {"ζ = 0": [0, 0, 0, 130, 139, 155, 162, 169, 178, 189, 196, 198, 209, 217, 222, 229, 243, 263, 286, 298, 301, 322, 359, 381, 385, 387, 388, 421, 501, 501, 513, 517, 520, 526, 629, 634, 674, 674, 725, 738, 745, 785], "ζ = 1/4*": [32, 52, 69, 120, 139, 151, 155, 167, 178, 188, 194, 201, 204, 209, 212, 233, 244, 255, 290, 291, 307, 318, 361, 372, 381, 390, 399, 415, 499, 499, 514, 522, 522, 526, 622, 626, 674, 675, 722, 727, 755, 781], "ζ = 1/2": [74, 74, 106, 106, 133, 133, 162, 162, 173, 173, 191, 191, 205, 205, 232, 232, 237, 237, 293, 293, 309, 309, 365, 365, 388, 388, 406, 406, 497, 497, 519, 519, 526, 526, 617, 617, 676, 676, 719, 719, 769, 769]}}, "density_of_states": {"bin_width_cm-1": 40, "percent_of_modes": [0, 2, 5, 10, 11, 11, 3, 8, 2, 10, 4, 0, 9, 5, 0, 5, 5, 0, 6, 4]}, "mean_frequency_cm-1": 363, "mean_frequency_by_element_cm-1": {"Ir": 197, "O": 543, "F": 353}, "debye_temperature_of_the_mean_frequency_K": 696, "widest_gap_cm-1": 89, "branch_groups": [{"branches": 18, "range_cm-1": [0, 263], "kinetic_energy_percent": {"Ir": 57, "F": 36}}, {"branches": 4, "range_cm-1": [286, 341], "kinetic_energy_percent": {"O": 66, "F": 25}}, {"branches": 6, "range_cm-1": [358, 421], "kinetic_energy_percent": {"F": 82, "Ir": 13}}, {"branches": 2, "range_cm-1": [493, 503], "kinetic_energy_percent": {"F": 93}}, {"branches": 4, "range_cm-1": [512, 527], "kinetic_energy_percent": {"F": 92}}, {"branches": 2, "range_cm-1": [616, 635], "kinetic_energy_percent": {"O": 95}}, {"branches": 2, "range_cm-1": [670, 681], "kinetic_energy_percent": {"O": 93}}, {"branches": 2, "range_cm-1": [719, 738], "kinetic_energy_percent": {"O": 95}}, {"branches": 2, "range_cm-1": [745, 785], "kinetic_energy_percent": {"O": 97}}], "zero_point_energy_meV_per_atom": 67.5, "vibrational_free_energy_meV_per_atom": {"50 K": 67, "100 K": 66, "200 K": 57, "298 K": 41, "600 K": -45, "1000 K": -213}, "vibrational_entropy_J_per_K_mol_atoms": {"50 K": 1.1, "100 K": 4.6, "200 K": 12.5, "298 K": 19.3, "600 K": 34.2, "1000 K": 46.3}, "isochoric_heat_capacity_J_per_K_mol_atoms": {"50 K": 2.6, "100 K": 7.8, "200 K": 15.0, "298 K": 18.9, "600 K": 23.0, "1000 K": 24.2}, "isochoric_specific_heat_at_298_K_J_per_g_K": 0.28, "mean_on_site_force_constant_N_per_m": {"Ir": 614, "O": 321, "F": 161}, "rms_displacement_along_one_axis_at_298_K_Å": {"Ir": 0.056, "O": 0.078, "F": 0.088}, "rms_displacement_along_one_axis_at_0_K_Å": {"Ir": 0.025, "O": 0.051, "F": 0.056}, "rms_displacement_by_axis_at_298_K_Å": {"Ir": {"a": 0.055, "b": 0.056, "c": 0.056}, "O": {"a": 0.077, "b": 0.083, "c": 0.076}, "F": {"a": 0.086, "b": 0.085, "c": 0.095}}}, "structure": {"cell": {"a": 12.505, "b": 4.675, "c": 5.495, "beta": 99.14}, "sites": [["Ir", "8f", 0.1514, 0.2395, 0.2944], ["O", "8f", 0.2034, 0.089, 0.629], ["F", "4e", 0, 0.063, 0.25], ["F", "8f", 0.0964, 0.4161, 0.9585]], "relaxed_in": "r²SCAN", "starting_structure": "a guess, made by putting other elements into another crystal's structure, and relaxing or resizing it with learned potentials"}, "ground_state": {"method": "r²SCAN", "program": "dft", "energy_above_hull_meV_per_atom": 0, "magnetic_order": "antiferromagnetic", "kind_of_order_is_decided_in_this_method": false}, "notes_on_the_results": {"notes": ["The zone's boundary is listed only where a wave doubles the cell. The softest mode there has 84% of its kinetic energy on Ir, and moves the atoms mostly along c.", "It's calculated as a metal, without LO–TO splitting, so if the real crystal has a gap, the top of each band of modes may be too low.", "The forces are those of its calculated antiferromagnetic order at 0 K.", "The remaining notes are on the crystal's structure and ground state.", "The magnetic order is undecided, since the lowest states are too close to rank with confidence.", "Spin–orbit coupling takes the ground state's density of states at the Fermi level from 0.34 to 0.48 per eV per atom.", "Spin–orbit coupling takes the ground state's largest spin moment from 0.16 to 0.07 μB."]}, "run_times": {"this_property": ["r²SCAN single point, 98 runs (spin-polarised): from 35 s (28 atoms, 144 k-points) to 2.2 min (56 atoms, 72 k-points) on 16 vCPUs (AMD EPYC), summing to 2.3 h.", "phonopy, phonon spectrum and thermal properties from given force constants (14 atoms): 3 s on 4 vCPUs (Intel Xeon).", "phonopy, phonon density of states from given force constants (14 atoms): 2 s on 4 vCPUs (Intel Xeon).", "phonopy, phonon dispersion from given force constants (14 atoms): 1 s on 4 vCPUs (Intel Xeon).", "Together these used 37 vCPU-hours."]}}